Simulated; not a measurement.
{"series": "Paramagnetic pairs with an interstitial H in rock-salt MgO, at the charge -1", "what_changes": "its partner (a small v is a vacancy)", "about": "These values are gathered from the members' own records, and the series may have further members that aren't given here. A pair of members is compared in the methods that have both. The methods disagree on it if two put it in opposite orders, each by more than any stated margin, and it's otherwise too close to tell if one is within that margin. Signs are counted likewise. A percentage is null where the mean size is within the margin. Agreement between methods doesn't show that they're right.", "quantities": [{"quantity": "the principal hyperfine coupling of ²⁵Mg, for the shell and along the axis where it's largest in HSE06, in MHz", "methods_and_checks": ["These are calculated by DFT in VASP, in HSE06, a dielectric-dependent PBE0, r²SCAN and PBEsol, all at HSE06's static structure, with no spin–orbit coupling. Even in the hybrids, a small isotropic part can be off by tens of per cent or more for that reason, as each record's tests on radicals show. Each cell has one k-point. For the same spin density a coupling goes as 1/S. Against measured couplings, HSE06's median error in size was 7% for nuclei other than transition-metal guests' own, which passed our check, and 39% for those, which missed it: d³ and d⁵ ions were too small, and the d⁷ and d⁸ ions of Co, Ni and Cu too large."], "members": [{"member": "Ga_Mg, S = 1/2", "note": "never the lowest charge", "HSE06": -8.06, "DD-PBE0": -7.54, "r²SCAN": -8.26, "PBEsol": -10.1}, {"member": "H_i, S = 1/2", "note": "never the lowest charge", "HSE06": 7.75, "DD-PBE0": 8.27, "r²SCAN": 7.4, "PBEsol": 5.38}, {"member": "Li_Mg, S = 1/2", "note": "never the lowest charge", "HSE06": 3.42, "DD-PBE0": 3.71, "r²SCAN": 3.14, "PBEsol": 1.5}, {"member": "N_O, S = 1/2", "note": "never the lowest charge", "HSE06": 3.24, "DD-PBE0": 3.54, "r²SCAN": 2.82, "PBEsol": 1.38}, {"member": "Na_Mg, S = 1/2", "note": "never the lowest charge", "HSE06": 2.99, "DD-PBE0": 3.31, "r²SCAN": 2.65, "PBEsol": 0.79}, {"member": "Ti_Mg, S = 1", "note": "the PAW file's error in its metal's a is large", "HSE06": -0.88, "DD-PBE0": -0.73, "r²SCAN": -1.08}], "agreement": {"margin": 1.0, "all methods": {"on_each_member's_sign": {"agree": 4, "disagree": 0, "too_close_to_tell": 2}, "on_each_pair's_order": {"agree": 12, "disagree": 0, "too_close_to_tell": 3}}, "DD-PBE0 against HSE06": {"on_each_member's_sign": {"agree": 5, "disagree": 0, "too_close_to_tell": 1}, "on_each_pair's_order": {"agree": 12, "disagree": 0, "too_close_to_tell": 3}, "mean_difference": 0.35, "mean_absolute_difference_as_percent_of_the_mean_size": 8.0, "mean_absolute_difference_in_changes_between_members_as_percent_of_their_mean_size": 2.8}, "r²SCAN against HSE06": {"on_each_member's_sign": {"agree": 5, "disagree": 0, "too_close_to_tell": 1}, "on_each_pair's_order": {"agree": 12, "disagree": 0, "too_close_to_tell": 3}, "mean_difference": -0.298, "mean_absolute_difference_as_percent_of_the_mean_size": 6.8, "mean_absolute_difference_in_changes_between_members_as_percent_of_their_mean_size": 1.7}, "PBEsol against HSE06": {"on_each_member's_sign": {"agree": 4, "disagree": 0, "too_close_to_tell": 1}, "on_each_pair's_order": {"agree": 7, "disagree": 0, "too_close_to_tell": 3}, "mean_difference": -2.08, "mean_absolute_difference_as_percent_of_the_mean_size": 40.8, "mean_absolute_difference_in_changes_between_members_as_percent_of_their_mean_size": 4.1}}}, {"quantity": "the principal hyperfine coupling of ¹⁷O, for the shell and along the axis where it's largest in HSE06, in MHz", "methods_and_checks": ["These are calculated by DFT in VASP, in HSE06, a dielectric-dependent PBE0, r²SCAN and PBEsol, all at HSE06's static structure, with no spin–orbit coupling. Even in the hybrids, a small isotropic part can be off by tens of per cent or more for that reason, as each record's tests on radicals show. Each cell has one k-point. For the same spin density a coupling goes as 1/S. Against measured couplings, HSE06's median error in size was 7% for nuclei other than transition-metal guests' own, which passed our check, and 39% for those, which missed it: d³ and d⁵ ions were too small, and the d⁷ and d⁸ ions of Co, Ni and Cu too large."], "members": [{"member": "Ga_Mg, S = 1/2", "note": "never the lowest charge", "HSE06": -161.0, "DD-PBE0": -165.0, "r²SCAN": -163.0, "PBEsol": -146.0}, {"member": "H_i, S = 1/2", "note": "never the lowest charge", "HSE06": -67.9, "DD-PBE0": -68.2, "r²SCAN": -71.0, "PBEsol": -68.9}, {"member": "Li_Mg, S = 1/2", "note": "never the lowest charge", "HSE06": -152.0, "DD-PBE0": -154.0, "r²SCAN": -159.0, "PBEsol": -146.0}, {"member": "N_O, S = 1/2", "note": "never the lowest charge", "HSE06": -134.0, "DD-PBE0": -136.0, "r²SCAN": -139.0, "PBEsol": -127.0}, {"member": "Na_Mg, S = 1/2", "note": "never the lowest charge", "HSE06": -117.0, "DD-PBE0": -119.0, "r²SCAN": -122.0, "PBEsol": -112.0}, {"member": "Ti_Mg, S = 1", "note": "the PAW file's error in its metal's a is large", "HSE06": 4.47, "DD-PBE0": 4.04, "r²SCAN": 1.41}], "agreement": {"margin": 1.0, "all methods": {"on_each_member's_sign": {"agree": 6, "disagree": 0}, "on_each_pair's_order": {"agree": 14, "disagree": 0, "too_close_to_tell": 1}}, "DD-PBE0 against HSE06": {"on_each_member's_sign": {"agree": 6, "disagree": 0}, "on_each_pair's_order": {"agree": 15, "disagree": 0}, "mean_difference": -1.79, "mean_absolute_difference_as_percent_of_the_mean_size": 1.7, "mean_absolute_difference_in_changes_between_members_as_percent_of_their_mean_size": 2.1}, "r²SCAN against HSE06": {"on_each_member's_sign": {"agree": 6, "disagree": 0}, "on_each_pair's_order": {"agree": 15, "disagree": 0}, "mean_difference": -4.19, "mean_absolute_difference_as_percent_of_the_mean_size": 4.0, "mean_absolute_difference_in_changes_between_members_as_percent_of_their_mean_size": 3.0}, "PBEsol against HSE06": {"on_each_member's_sign": {"agree": 5, "disagree": 0}, "on_each_pair's_order": {"agree": 9, "disagree": 0, "too_close_to_tell": 1}, "mean_difference": 6.4, "mean_absolute_difference_as_percent_of_the_mean_size": 5.4, "mean_absolute_difference_in_changes_between_members_as_percent_of_their_mean_size": 15.4}}}]}